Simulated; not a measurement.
{"material": "P6/mmm NbAu₂(11-20) on I4/mmm BaO₂(001)", "family": "metals on semiconductors and insulators", "design": {"substrate": "BaO2", "film": "NbAu2", "fit": 1}, "method": "One abrupt interface between two stoichiometric slabs in vacuum, at 0 K, with the film strained to the substrate. Indices are on the axes of each space group's standard setting. Each crystal was relaxed beforehand in r²SCAN+rVV10 in VASP. The learned potential PET-MAD ranked its faces and endings, and with D3 chose the arrangement, and but for magnetic metals and some other magnets set the film's thinning and inner displacements and each slab's far face, which DFT holds as they are. r²SCAN+rVV10 in our DFT code (PAW, 480 eV, dipole correction) relaxed up to 6 Å on each side of the interface, and the same atoms of each slab alone, for up to three pairs of endings. The values are those of the pair with the highest work of separation less the cost of its two cuts, which is the potential's less what the bare slabs gain in DFT. Band edges are those of the unstrained bulk crystals in HSE06, plus any spin–orbit shift from r²SCAN in VASP, lined up by the atoms' potentials in each slab's middle, and followed to the interface along any field there.", "check_against_measurements": {"summary": "The barriers were compared with published measurements on 249 pairs, whatever face was measured and with a pair's two barriers related by its measured gap, and were 0.45 eV off for electrons and 0.53 for holes (root mean square), with the largest misses on wide gaps. Their differences between two substrates under one metal beat predicting none, though for electrons only narrowly without the gaps of over 5 eV, but those between two metals on one substrate didn't: they were 0.44 eV off against 0.38, though 70% of those measured at 0.2 eV or more had the right sign. The works were compared with those of 62 pairs, mostly from liquid drops on ceramics or glass and then raised by 28% (the median by which the solid metals' calculated surface energies exceed their liquids' measured surface tensions), and were 0.76 J/m² too high on average, most of all on nitrides, SiC and diamond, and their differences were worse than predicting none (1.04 against 0.54 J/m²). The dipole is unchecked. Where two metals' barriers were calculated to differ by 0.65 eV or more, the measured difference was typically a third of that, so a ranking of metals is the calculation's, and may not hold in real contacts. The 25 electron barriers that were calculated at 0.6 eV or less, with 1.5 eV or more for holes, were 0.5 eV too low on average. About a fifth of the library was added after this comparison: most of its magnets, ordered alloys and semimetals, every crystal of over 24 atoms, and those with Pr, Nd or a noble gas. Eleven electron barriers with those metals, seven of them Cr's, were then 0.77 eV off, or 0.43 without Cr on BN, which was 2.2 eV too low. Three more were stopped unfinished.", "properties": {"electron barrier": {"bar": "missed, with an error in a change of substrate of 0.63 eV, against a bar of 0.40 and 1.31 for predicting no change", "least_change_taken_as_resolved": "0.65 eV"}, "hole barrier": {"bar": "missed, with an error in a change of substrate of 0.80 eV, against a bar of 0.40 and 1.71 for predicting no change", "least_change_taken_as_resolved": "0.8 eV"}}, "failed": {"a barrier's change between two metals on one substrate": "an error of 0.44 eV, against a bar of 0.40 and 0.38 for predicting no change", "work of separation": "an error in a change of 1.04 J/m², against a bar of 0.45 and 0.54 for predicting no change"}}, "known_limit": "Against measurements of liquid metals on crystals with a gap, this method's works of separation did worse than predicting no change. They are those of ideal, clean faces, and can be many times the measured ones, above all on diamond, SiC and nitrides. Our DFT code often warns that a k-mesh, which is shifted off Γ, lacks the crystal's symmetry. For 107 bulk crystals with that warning, the HSE06 gaps were within 0.1 eV of VASP's. Its effect on the slabs is untested.", "warnings": ["Nothing tests how far the two crystals would react in time, or whether this interface could be grown. Other faces, endings or oxygen contents can give very different values."], "caution": "Some of these results are doubtful; see the notes after them.", "substrate": {"formula": "BaO2", "space_group": "I4/mmm", "lattice_lengths_A": [3.79, 3.79, 6.813], "face": "(001)", "cells_in_the_ending": 1, "outer_planes_before_relaxing": "O, Ba at 0.7 Å, O at 1.5 Å", "on_the_relaxed_bare_face": "each element's outermost atom lies at a depth of 0.0 Å for O and 0.8 Å for Ba", "hse06_gap_eV": 3.86, "r2scan_rvv10_gap_without_spin_orbit_coupling_eV": 2.68, "spin_orbit_coupling_included": true, "bare_ionisation_energy_eV": 5.54, "bare_electron_affinity_eV": 1.68}, "film": {"formula": "NbAu2", "space_group": "P6/mmm", "lattice_lengths_A": [4.65, 4.65, 2.733], "face": "(11-20)", "cells_in_the_ending": 1, "outer_planes_before_relaxing": "NbAu₂, NbAu₂ at 2.3 Å", "on_the_relaxed_bare_face": "each element's outermost atom lies at a depth of 0.0 Å for Au and 0.3 Å for Nb", "note": "The lattice lengths are the unstrained crystal's, and the bare levels the strained film's.", "bare_work_function_eV": 5.19}, "fit": "2 cells of NbAu₂(11-20) on 3 of BaO₂(001), with [0001] along [110], in 43.1 Å² and 84 atoms; the film is strained by −0.2% and −1.9% in the plane and +0.9% along its normal", "values": {"electron_barrier_eV": 3.1, "hole_barrier_eV": 0.76, "work_of_separation_J_per_m2": 3.11, "shortest_distance_across_A": 1.99, "interface_dipole_eV": 0.41}, "standard_errors": {}, "definitions": {"electron_barrier_eV": "The substrate's conduction edge less the Fermi level.", "hole_barrier_eV": "The Fermi level less the substrate's valence edge.", "work_of_separation_J_per_m2": "The energy to part the interface into two relaxed slabs, with the film still strained.", "shortest_distance_across_A": "The shortest distance between an atom of the substrate and one of the film.", "interface_dipole_eV": "How far joining raises the film's levels against the substrate's, from where a common vacuum level puts them."}, "search": ["the learned potential PET-MAD, with D3's dispersion, relaxed 32 placings, and has a work of separation of 3.18 J/m² for this one", "BaO₂ ends, before relaxing and in one cell of its face, in O, Ba at 0.7 Å, O at 1.5 Å", "NbAu₂ ends, before relaxing and in one cell of its face, in NbAu₂, NbAu₂ at 2.3 Å"], "other_endings": [], "bonding": "shortest distance across 1.99 Å (Nb–O, the film's atom first); contacts within 1.17 times their covalent radii and 0.7 Å of both atoms' shortest: Nb–O 9.3 per nm² at 1.99–2.04 Å", "structure": {"cell_A": [[3.79, 3.79, 0.0], [-7.581, 3.79, 0.0], [0.0, 0.0, 44.8]], "symbols": "O Ba O O Ba O O Ba O O Ba O O Ba O O Ba O O Ba O O Ba O O Ba O O Ba O O Ba O O Ba O O Ba O O Ba O O Ba O O Ba O O Ba O O Ba O Nb Au Au Nb Au Au Nb Au Au Nb Au Au Nb Au Au Nb Au Au Nb Au Au Nb Au Au Nb Au Au Nb Au Au", "substrate_atoms": 54, "positions_from_the_learned_potential_A": [[-3.79, 3.78, 7.11], [-1.9, 5.67, 7.87], [-3.8, 3.78, 8.6], [-1.9, 5.69, 10.5], [-3.79, 3.78, 11.25], [-1.9, 5.69, 11.98], [-3.79, 3.79, 13.9], [-1.9, 5.69, 14.64], [-3.79, 3.79, 15.39], [-1.9, 5.69, 17.31], [-3.79, 3.79, 18.05], [-1.9, 5.69, 18.8], [-3.79, 3.79, 20.71], [-1.9, 5.68, 21.6], [-3.77, 3.77, 22.17], [-1.84, 5.64, 24.22], [-3.87, 3.86, 24.76], [-3.9, 5.77, 26.96], [-3.79, 7.57, 7.11], [-5.69, 5.67, 7.87], [-3.8, 7.57, 8.6], [1.89, 1.9, 10.5], [-3.79, 7.57, 11.25], [1.9, 1.9, 11.98], [3.79, 3.79, 13.9], [1.9, 1.9, 14.64], [-7.58, 3.79, 15.39], [1.9, 1.9, 17.31], [0.0, 0.0, 18.05], [1.9, 1.9, 18.8], [3.79, 3.79, 20.71], [1.89, 1.89, 21.59], [-0.02, 0.02, 22.17], [1.85, 1.95, 24.17], [-3.74, 7.52, 24.74], [-5.81, 3.91, 26.97], [-0.0, 3.78, 7.11], [-1.9, 1.88, 7.87], [-0.01, 3.78, 8.6], [-1.9, 1.9, 10.5], [-0.0, 3.78, 11.25], [-1.9, 1.9, 11.98], [-0.0, 3.79, 13.9], [-1.9, 1.9, 14.64], [0.0, 3.79, 15.39], [-1.9, 1.9, 17.31], [0.0, 3.79, 18.05], [-1.9, 1.9, 18.8], [-0.0, 3.79, 20.71], [-1.9, 1.89, 21.46], [-0.0, 3.79, 22.18], [-1.92, 1.92, 24.13], [0.01, 3.77, 24.78], [-1.86, 1.87, 25.59], [-2.49, 6.28, 37.37], [2.31, 3.38, 37.69], [0.29, 5.4, 37.69], [-1.55, 1.54, 35.31], [-4.37, 2.47, 35.2], [-4.4, 6.29, 35.2], [-2.49, 6.27, 32.89], [2.25, 3.43, 32.89], [0.35, 5.33, 32.89], [-1.59, 1.58, 30.51], [-4.39, 2.49, 30.59], [-4.4, 6.3, 30.54], [-4.45, 4.45, 28.38], [2.09, 3.59, 28.23], [0.17, 5.52, 28.07], [-4.39, 4.38, 37.37], [0.42, 1.48, 37.69], [-1.6, 3.5, 37.69], [0.35, 3.43, 35.31], [-2.48, 4.37, 35.2], [-6.29, 4.4, 35.2], [-4.39, 4.38, 32.89], [0.36, 1.53, 32.89], [-1.54, 3.44, 32.89], [0.3, 3.47, 30.5], [-2.5, 4.39, 30.6], [-6.3, 4.4, 30.54], [-2.52, 6.31, 28.3], [0.21, 1.69, 28.23], [-1.71, 3.62, 28.08]], "relaxed_positions_A": [[-3.79, 3.78, 7.11], [-1.9, 5.67, 7.87], [-3.8, 3.78, 8.6], [-1.9, 5.69, 10.5], [-3.79, 3.78, 11.25], [-1.9, 5.69, 11.98], [-3.79, 3.79, 13.9], [-1.9, 5.69, 14.64], [-3.79, 3.79, 15.39], [-1.9, 5.69, 17.31], [-3.79, 3.79, 18.05], [-1.9, 5.69, 18.8], [-3.79, 3.79, 20.71], [-1.9, 5.69, 21.55], [-3.78, 3.78, 22.18], [-1.88, 5.67, 24.27], [-3.9, 3.9, 24.74], [-3.95, 5.82, 26.97], [-3.79, 7.57, 7.11], [-5.69, 5.67, 7.87], [-3.8, 7.57, 8.6], [1.89, 1.9, 10.5], [-3.79, 7.57, 11.25], [1.9, 1.9, 11.98], [3.79, 3.79, 13.9], [1.9, 1.9, 14.64], [-7.58, 3.79, 15.39], [1.9, 1.9, 17.31], [0.0, 0.0, 18.05], [1.9, 1.9, 18.8], [3.79, 3.79, 20.71], [1.89, 1.9, 21.53], [-0.03, 0.03, 22.18], [1.84, 1.95, 24.18], [-3.75, 7.54, 24.73], [-5.82, 3.94, 26.97], [-0.0, 3.78, 7.11], [-1.9, 1.88, 7.87], [-0.01, 3.78, 8.6], [-1.9, 1.9, 10.5], [-0.0, 3.78, 11.25], [-1.9, 1.9, 11.98], [0.0, 3.79, 13.9], [-1.9, 1.9, 14.64], [0.0, 3.79, 15.39], [-1.9, 1.9, 17.31], [0.0, 3.79, 18.05], [-1.9, 1.9, 18.8], [0.0, 3.79, 20.71], [-1.9, 1.9, 21.41], [-0.01, 3.8, 22.18], [-1.96, 1.95, 24.21], [-0.01, 3.8, 24.75], [-1.87, 1.86, 25.66], [-2.43, 6.22, 37.4], [2.37, 3.32, 37.72], [0.35, 5.34, 37.72], [-1.49, 1.48, 35.33], [-4.31, 2.41, 35.23], [-4.34, 6.23, 35.23], [-2.44, 6.22, 32.91], [2.31, 3.37, 32.91], [0.41, 5.27, 32.91], [-1.5, 1.5, 30.57], [-4.35, 2.42, 30.61], [-4.34, 6.25, 30.56], [-4.42, 4.42, 28.37], [2.11, 3.56, 28.27], [0.23, 5.49, 28.09], [-4.33, 4.33, 37.4], [0.48, 1.42, 37.72], [-1.55, 3.45, 37.72], [0.4, 3.37, 35.33], [-2.42, 4.31, 35.23], [-6.24, 4.34, 35.23], [-4.33, 4.32, 32.91], [0.41, 1.48, 32.91], [-1.49, 3.38, 32.91], [0.39, 3.39, 30.57], [-2.45, 4.32, 30.61], [-6.24, 4.35, 30.57], [-2.5, 6.29, 28.26], [0.22, 1.67, 28.27], [-1.67, 3.59, 28.1]], "largest_force_eV_per_A": 0.043}, "notes_on_the_results": {"warnings": ["The slab of BaO₂ carries a field, by which its levels are put 0.17 eV higher at the interface than in its middle. The values are less sure for that.", "The joined cell has rearranged, moving an atom of O in BaO₂ by 2.5 Å, and another search could end elsewhere.", "The crystals have begun to react or mix, and the values include that. These atoms have lost at least half of their shortest bonds to their own crystal, and are bonded to the other: 2 O of BaO₂ (from O to Nb)."]}, "run_times": ["structure search with the learned potential PET-MAD and D3 (84 atoms): 98 s on 16 vCPUs (Intel Xeon).", "r²SCAN+rVV10 potentials and edges of a bulk crystal in our DFT code (3 atoms): 4 s on 16 vCPUs (Intel Xeon).", "HSE06 band edges of a bulk crystal in our DFT code (3 atoms): 8 s on 16 vCPUs (AMD EPYC).", "r²SCAN+rVV10 relaxation of a slab in our DFT code, 3 runs (30 to 84 atoms): 37 to 403 s each on 16 vCPUs (Intel Xeon).", "r²SCAN+rVV10 single point of a slab in our DFT code, 3 runs (30 to 84 atoms): 25 to 343 s each on 16 vCPUs (Intel Xeon)."]}